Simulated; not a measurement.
{"material": "P6₃mc CdS(11-20) on Fm-3m HoN(100)", "family": "junctions of semiconductors and insulators", "design": {"substrate": "HoN", "film": "CdS", "fit": 1}, "method": "One abrupt interface between two stoichiometric slabs in vacuum, at 0 K, with the film strained to the substrate. Indices are on the axes of each space group's standard setting. Each crystal was relaxed beforehand in r²SCAN+rVV10 in VASP. The learned potential PET-MAD ranked its faces and endings, and with D3 chose the arrangement, and but for magnetic metals and some other magnets set the film's thinning and inner displacements and each slab's far face, which DFT holds as they are. r²SCAN+rVV10 in our DFT code (PAW, 480 eV, dipole correction) relaxed up to 6 Å on each side of the interface, and the same atoms of each slab alone, for up to three pairs of endings. The values are those of the pair with the highest work of separation less the cost of its two cuts, which is the potential's less what the bare slabs gain in DFT. Band edges are those of the unstrained bulk crystals in HSE06, plus any spin–orbit shift from r²SCAN in VASP, lined up by the atoms' potentials in each slab's middle, and followed to the interface along any field there.", "check_against_measurements": {"summary": "The valence offsets were compared with published measurements on 103 pairs, whatever face was measured, and the conduction offsets on 40, many of them derived from measured gaps. They were 0.91 and 0.93 eV off (root mean square). Half of the valence offsets were within 0.38 eV, but 19 missed by over 1 eV, and the worst by 3.9 eV. Sorted afterwards, those with a face that is said to be made neutral by a partly filled plane, or with a warning of a field, did no better than predicting no change, and those with a gap of over 6 eV were about 1.2 eV off. The work and the dipole are unchecked. About a fifth of the library was added after this comparison: most of its magnets, ordered alloys and semimetals, every crystal of over 24 atoms, and those with Pr, Nd or a noble gas.", "properties": {"valence offset": {"bar": "missed, with a mean error in a change of 0.92 eV, against a bar of 0.35 and 1.76 for predicting no change", "least_change_taken_as_resolved": "0.95 eV"}, "conduction offset": {"bar": "missed, with a mean error in a change of 0.70 eV, against a bar of 0.35 and 1.42 for predicting no change", "least_change_taken_as_resolved": "0.95 eV"}}}, "known_limit": "Where our DFT code holds a lanthanide's 4f shell in the core, it uses pslibrary's PAW files with an added f projector. That projector was set by agreement with VASP, so a repeat in VASP isn't wholly independent.", "warnings": ["The 4f electrons of Ho are held in the core, as for a trivalent atom, by pslibrary's PAW files with an added f projector that was set by agreement with VASP.", "Nothing tests how far the two crystals would react in time, or whether this interface could be grown. Other faces, endings or oxygen contents can give very different values."], "substrate": {"formula": "HoN", "space_group": "Fm-3m", "lattice_lengths_A": [4.844, 4.844, 4.844], "face": "(100)", "cells_in_the_ending": 1, "outer_planes_before_relaxing": "HoN, HoN at 2.4 Å", "on_the_relaxed_bare_face": "each element's outermost atom lies at a depth of 0.0 Å for Ho and 0.0 Å for N", "hse06_gap_eV": 0.83, "r2scan_rvv10_gap_without_spin_orbit_coupling_eV": 0.37, "spin_orbit_coupling_included": true, "bare_ionisation_energy_eV": 3.91, "bare_electron_affinity_eV": 3.08}, "film": {"formula": "CdS", "space_group": "P6_3mc", "lattice_lengths_A": [4.149, 4.149, 6.761], "face": "(11-20)", "cells_in_the_ending": 1, "outer_planes_before_relaxing": "Cd₂S₂, Cd₂S₂ at 2.1 Å", "on_the_relaxed_bare_face": "each element's outermost atom lies at a depth of 0.0 Å for S and 0.6 Å for Cd", "note": "The lattice lengths are the unstrained crystal's, and the bare levels the strained film's.", "hse06_gap_eV": 2.19, "r2scan_rvv10_gap_without_spin_orbit_coupling_eV": 1.59, "spin_orbit_coupling_included": true, "bare_ionisation_energy_eV": 6.62, "bare_electron_affinity_eV": 4.43}, "fit": "1 cell of CdS(11-20) on 4 of HoN(100), with [1-100] along [011], in 46.9 Å² and 116 atoms; the film is strained by +1.3% and −4.7% in the plane and +2.4% along its normal", "values": {"valence_offset_eV": -1.01, "conduction_offset_eV": 0.36, "work_of_separation_J_per_m2": 0.75, "shortest_distance_across_A": 2.45, "interface_dipole_eV": 1.71, "alignment": "straddling (type I), with the lower conduction edge in HoN and the higher valence edge in HoN"}, "standard_errors": {}, "definitions": {"valence_offset_eV": "The film's valence edge less the substrate's.", "conduction_offset_eV": "The film's conduction edge less the substrate's.", "work_of_separation_J_per_m2": "The energy to part the interface into two relaxed slabs, with the film still strained.", "shortest_distance_across_A": "The shortest distance between an atom of the substrate and one of the film.", "interface_dipole_eV": "How far joining raises the film's levels against the substrate's, from where a common vacuum level puts them."}, "search": ["the learned potential PET-MAD, with D3's dispersion, relaxed 32 placings, and has a work of separation of 0.84 J/m² for this one", "HoN ends, before relaxing and in one cell of its face, in HoN, HoN at 2.4 Å", "CdS ends, before relaxing and in one cell of its face, in Cd₂S₂, Cd₂S₂ at 2.1 Å", "the potential has no spin, and was given Y in place of Ho"], "other_endings": [], "bonding": "shortest distance across 2.45 Å (Cd–N, the film's atom first); contacts within 1.17 times their covalent radii and 0.7 Å of both atoms' shortest: Cd–N 4.3 per nm² at 2.45 Å, S–Ho 4.3 per nm² at 2.87 Å", "structure": {"cell_A": [[6.851, 0.0, 0.0], [0.0, 6.851, 0.0], [0.0, 0.0, 56.0]], "symbols": "Ho N Ho N Ho N Ho N Ho N Ho N Ho N Ho N Ho N Ho N Ho N Ho N Ho N Ho N Ho N Ho N Ho N Ho N Ho N Ho N Ho N Ho N Ho N Ho N Ho N Ho N Ho N Ho N Ho N Ho N Ho N Ho N Ho N Ho N Ho N Ho N Ho N Ho N Ho N Ho N Cd Cd S S Cd Cd S S Cd Cd S S Cd Cd S S Cd Cd S S Cd Cd S S Cd Cd S S Cd Cd S S Cd Cd S S", "substrate_atoms": 80, "positions_from_the_learned_potential_A": [[1.71, 1.71, 7.28], [6.85, 3.42, 7.32], [0.0, 6.85, 9.68], [1.71, 1.71, 9.66], [1.71, 1.71, 12.15], [0.0, 0.0, 12.15], [0.0, 0.0, 14.57], [1.71, 1.71, 14.57], [1.71, 1.71, 16.99], [-0.0, 3.43, 16.99], [0.0, 0.0, 19.41], [1.71, 1.71, 19.41], [1.71, 1.71, 21.83], [0.0, 0.0, 21.83], [0.0, 0.0, 24.26], [1.71, 1.71, 24.26], [1.72, 1.7, 26.73], [6.83, 6.85, 26.74], [0.01, 6.82, 29.15], [1.71, 1.65, 29.22], [1.71, 5.14, 7.28], [6.85, 6.85, 7.32], [0.0, 3.43, 9.68], [1.71, 5.14, 9.66], [1.71, 5.14, 12.15], [-0.0, 3.43, 12.15], [-0.0, 3.43, 14.57], [1.71, 5.14, 14.57], [1.71, 5.14, 16.99], [-0.0, 6.85, 16.99], [-0.0, 3.43, 19.41], [1.71, 5.14, 19.41], [1.71, 5.14, 21.83], [-0.0, 3.43, 21.83], [-0.0, 3.43, 24.26], [1.71, 5.14, 24.26], [1.72, 5.14, 26.72], [0.01, 3.43, 26.74], [6.85, 3.4, 29.15], [1.76, 5.24, 28.96], [5.14, 1.71, 7.28], [3.42, 3.42, 7.32], [3.43, 6.85, 9.68], [5.13, 1.71, 9.66], [5.14, 1.71, 12.15], [3.43, -0.0, 12.15], [3.43, -0.0, 14.57], [5.14, 1.71, 14.57], [5.14, 1.71, 16.99], [3.43, 3.43, 16.99], [3.43, -0.0, 19.41], [5.14, 1.71, 19.41], [5.14, 1.71, 21.83], [3.43, -0.0, 21.83], [3.43, -0.0, 24.26], [5.14, 1.71, 24.26], [5.13, 1.71, 26.72], [3.44, 0.0, 26.75], [3.45, 0.01, 29.18], [5.09, 1.81, 28.96], [5.14, 5.14, 7.28], [3.42, 6.85, 7.32], [3.43, 3.43, 9.68], [5.13, 5.14, 9.66], [5.14, 5.14, 12.15], [3.43, 3.43, 12.15], [3.43, 3.43, 14.57], [5.14, 5.14, 14.57], [5.14, 5.14, 16.99], [3.43, 6.85, 16.99], [3.43, 3.43, 19.41], [5.14, 5.14, 19.41], [5.14, 5.14, 21.83], [3.43, 3.43, 21.83], [3.43, 3.43, 24.26], [5.14, 5.14, 24.26], [5.14, 5.13, 26.73], [3.4, 3.43, 26.75], [3.4, 3.44, 29.19], [5.14, 5.08, 29.23], [0.76, 1.75, 48.11], [6.12, 5.17, 48.1], [1.36, 4.04, 48.72], [5.53, 0.61, 48.71], [4.55, 1.37, 46.53], [2.34, 4.8, 46.54], [4.71, 3.94, 46.43], [2.18, 0.52, 46.43], [1.14, 1.41, 44.3], [5.74, 4.83, 44.3], [1.26, 3.95, 44.37], [5.63, 0.52, 44.37], [4.6, 1.38, 42.22], [2.28, 4.81, 42.22], [4.65, 3.92, 42.22], [2.24, 0.5, 42.22], [1.17, 1.38, 40.1], [5.7, 4.81, 40.1], [1.22, 3.92, 40.1], [5.66, 0.5, 40.1], [4.6, 1.38, 37.97], [2.28, 4.81, 37.97], [4.65, 3.92, 37.97], [2.24, 0.5, 37.97], [1.23, 1.36, 35.83], [5.66, 4.79, 35.83], [1.17, 3.9, 35.89], [5.71, 0.48, 35.9], [4.7, 1.42, 33.82], [2.18, 4.84, 33.82], [4.55, 3.94, 33.7], [2.34, 0.51, 33.7], [1.32, 1.51, 31.66], [5.56, 4.93, 31.66], [1.12, 3.99, 31.73], [5.77, 0.56, 31.74]], "relaxed_positions_A": [[1.71, 1.71, 7.28], [6.85, 3.42, 7.32], [0.0, 6.85, 9.68], [1.71, 1.71, 9.66], [1.71, 1.71, 12.15], [0.0, 0.0, 12.15], [0.0, 0.0, 14.57], [1.71, 1.71, 14.57], [1.71, 1.71, 16.99], [0.0, 3.43, 16.99], [0.0, 0.0, 19.41], [1.71, 1.71, 19.41], [1.71, 1.71, 21.83], [0.0, 0.0, 21.83], [0.0, 0.0, 24.26], [1.71, 1.71, 24.26], [1.71, 1.71, 26.67], [6.83, 6.85, 26.69], [0.03, 6.81, 29.07], [1.71, 1.65, 29.13], [1.71, 5.14, 7.28], [6.85, 6.85, 7.32], [0.0, 3.43, 9.68], [1.71, 5.14, 9.66], [1.71, 5.14, 12.15], [0.0, 3.43, 12.15], [0.0, 3.43, 14.57], [1.71, 5.14, 14.57], [1.71, 5.14, 16.99], [0.0, 6.85, 16.99], [0.0, 3.43, 19.41], [1.71, 5.14, 19.41], [1.71, 5.14, 21.83], [0.0, 3.43, 21.83], [0.0, 3.43, 24.26], [1.71, 5.14, 24.26], [1.72, 5.13, 26.68], [0.02, 3.42, 26.69], [6.83, 3.39, 29.07], [1.76, 5.27, 28.9], [5.14, 1.71, 7.28], [3.42, 3.42, 7.32], [3.43, 6.85, 9.68], [5.13, 1.71, 9.66], [5.14, 1.71, 12.15], [3.43, 0.0, 12.15], [3.43, 0.0, 14.57], [5.14, 1.71, 14.57], [5.14, 1.71, 16.99], [3.43, 3.43, 16.99], [3.43, 0.0, 19.41], [5.14, 1.71, 19.41], [5.14, 1.71, 21.83], [3.43, 0.0, 21.83], [3.43, 0.0, 24.26], [5.14, 1.71, 24.26], [5.14, 1.7, 26.68], [3.45, 0.0, 26.7], [3.45, 0.01, 29.08], [5.09, 1.84, 28.9], [5.14, 5.14, 7.28], [3.42, 6.85, 7.32], [3.43, 3.43, 9.68], [5.13, 5.14, 9.66], [5.14, 5.14, 12.15], [3.43, 3.43, 12.15], [3.43, 3.43, 14.57], [5.14, 5.14, 14.57], [5.14, 5.14, 16.99], [3.43, 6.85, 16.99], [3.43, 3.43, 19.41], [5.14, 5.14, 19.41], [5.14, 5.14, 21.83], [3.43, 3.43, 21.83], [3.43, 3.43, 24.26], [5.14, 5.14, 24.26], [5.14, 5.13, 26.67], [3.4, 3.43, 26.7], [3.41, 3.44, 29.08], [5.14, 5.07, 29.14], [0.76, 1.77, 48.03], [6.12, 5.2, 48.03], [1.36, 4.06, 48.64], [5.52, 0.63, 48.63], [4.55, 1.4, 46.46], [2.33, 4.82, 46.46], [4.71, 3.96, 46.35], [2.17, 0.54, 46.36], [1.14, 1.43, 44.22], [5.74, 4.85, 44.22], [1.26, 3.97, 44.3], [5.63, 0.54, 44.29], [4.59, 1.4, 42.15], [2.27, 4.83, 42.15], [4.65, 3.95, 42.15], [2.23, 0.52, 42.15], [1.17, 1.4, 40.02], [5.7, 4.83, 40.02], [1.22, 3.95, 40.02], [5.66, 0.52, 40.02], [4.59, 1.4, 37.9], [2.27, 4.83, 37.9], [4.65, 3.95, 37.9], [2.23, 0.52, 37.9], [1.22, 1.38, 35.74], [5.65, 4.81, 35.74], [1.17, 3.91, 35.83], [5.71, 0.49, 35.83], [4.71, 1.41, 33.73], [2.16, 4.84, 33.72], [4.53, 3.94, 33.63], [2.34, 0.51, 33.62], [1.33, 1.48, 31.54], [5.54, 4.91, 31.54], [1.09, 3.95, 31.66], [5.79, 0.52, 31.66]], "largest_force_eV_per_A": 0.043}, "run_times": ["structure search with the learned potential PET-MAD and D3 (116 atoms): 124 s on 16 vCPUs (Intel Xeon).", "r²SCAN+rVV10 potentials and edges of a bulk crystal in our DFT code, 2 runs (2 to 4 atoms): 5 s each on 16 vCPUs (AMD EPYC, Intel Xeon).", "HSE06 band edges of a bulk crystal in our DFT code (2 atoms): 7 s on 16 vCPUs (AMD EPYC).", "HSE06 band edges of a bulk crystal in our DFT code (4 atoms): 23 s on 16 vCPUs (Intel Xeon).", "r²SCAN+rVV10 relaxation of a slab in our DFT code, 3 runs (36 to 116 atoms): 25 to 222 s each on 16 vCPUs (Intel Xeon).", "r²SCAN+rVV10 single point of a slab in our DFT code, 3 runs (36 to 116 atoms): 34 to 180 s each on 16 vCPUs (AMD EPYC)."]}